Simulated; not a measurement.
{"material": "Fm-3m Fe₃Si(110) on Pnma Sb₂Se₃(100)", "family": "metals on semiconductors and insulators", "design": {"substrate": "Sb2Se3", "film": "Fe3Si", "fit": 1}, "method": "One abrupt interface between two stoichiometric slabs in vacuum, at 0 K, with the film strained to the substrate. Indices are on the axes of each space group's standard setting. Each crystal was relaxed beforehand in r²SCAN+rVV10 in VASP. The learned potential PET-MAD ranked its faces and endings, and with D3 chose the arrangement, and but for magnetic metals and some other magnets set the film's thinning and inner displacements and each slab's far face, which DFT holds as they are. r²SCAN+rVV10 in our DFT code (PAW, 480 eV, dipole correction) relaxed up to 6 Å on each side of the interface, and the same atoms of each slab alone, for up to three pairs of endings. The values are those of the pair with the highest work of separation less the cost of its two cuts, which is the potential's less what the bare slabs gain in DFT. Band edges are those of the unstrained bulk crystals in HSE06, plus any spin–orbit shift from r²SCAN in VASP, lined up by the atoms' potentials in each slab's middle, and followed to the interface along any field there.", "check_against_measurements": {"summary": "The barriers were compared with published measurements on 249 pairs, whatever face was measured and with a pair's two barriers related by its measured gap, and were 0.45 eV off for electrons and 0.53 for holes (root mean square), with the largest misses on wide gaps. Their differences between two substrates under one metal beat predicting none, though for electrons only narrowly without the gaps of over 5 eV, but those between two metals on one substrate didn't: they were 0.44 eV off against 0.38, though 70% of those measured at 0.2 eV or more had the right sign. The works were compared with those of 62 pairs, mostly from liquid drops on ceramics or glass and then raised by 28% (the median by which the solid metals' calculated surface energies exceed their liquids' measured surface tensions), and were 0.76 J/m² too high on average, most of all on nitrides, SiC and diamond, and their differences were worse than predicting none (1.04 against 0.54 J/m²). The dipole is unchecked. Where two metals' barriers were calculated to differ by 0.65 eV or more, the measured difference was typically a third of that, so a ranking of metals is the calculation's, and may not hold in real contacts. The 25 electron barriers that were calculated at 0.6 eV or less, with 1.5 eV or more for holes, were 0.5 eV too low on average. About a fifth of the library was added after this comparison: most of its magnets, ordered alloys and semimetals, every crystal of over 24 atoms, and those with Pr, Nd or a noble gas. Eleven electron barriers with those metals, seven of them Cr's, were then 0.77 eV off, or 0.43 without Cr on BN, which was 2.2 eV too low. Three more were stopped unfinished.", "properties": {"electron barrier": {"bar": "missed, with an error in a change of substrate of 0.63 eV, against a bar of 0.40 and 1.31 for predicting no change", "least_change_taken_as_resolved": "0.65 eV"}, "hole barrier": {"bar": "missed, with an error in a change of substrate of 0.80 eV, against a bar of 0.40 and 1.71 for predicting no change", "least_change_taken_as_resolved": "0.8 eV"}}, "failed": {"a barrier's change between two metals on one substrate": "an error of 0.44 eV, against a bar of 0.40 and 0.38 for predicting no change", "work of separation": "an error in a change of 1.04 J/m², against a bar of 0.45 and 0.54 for predicting no change"}}, "known_limit": "Against measurements of liquid metals on crystals with a gap, this method's works of separation did worse than predicting no change. They are those of ideal, clean faces, and can be many times the measured ones, above all on diamond, SiC and nitrides.", "warnings": ["r²SCAN often makes a magnetic metal's moments too large, as it may Fe₃Si's.", "Nothing tests how far the two crystals would react in time, or whether this interface could be grown. Other faces, endings or oxygen contents can give very different values."], "caution": "Some of these results are doubtful; see the notes after them.", "substrate": {"formula": "Sb2Se3", "space_group": "Pnma", "lattice_lengths_A": [11.993, 3.991, 11.636], "face": "(100)", "cells_in_the_ending": 1, "outer_planes_before_relaxing": "Se, SbSe at 0.9 Å, SbSe at 2.0 Å, SbSe at 3.0 Å", "on_the_relaxed_bare_face": "each element's outermost atom lies at a depth of 0.0 Å for Se and 0.9 Å for Sb", "hse06_gap_eV": 1.34, "r2scan_rvv10_gap_without_spin_orbit_coupling_eV": 1.12, "spin_orbit_coupling_included": true, "bare_ionisation_energy_eV": 5.47, "bare_electron_affinity_eV": 4.13}, "film": {"formula": "Fe3Si", "space_group": "Fm-3m", "lattice_lengths_A": [5.609, 5.609, 5.609], "face": "(110)", "cells_in_the_ending": 1, "outer_planes_before_relaxing": "Fe₃Si, Fe₃Si at 2.0 Å", "on_the_relaxed_bare_face": "each element's outermost atom lies at a depth of 0.0 Å for Fe and 0.1 Å for Si", "note": "The lattice lengths are the unstrained crystal's, and the bare levels the strained film's.", "bare_work_function_eV": 4.81}, "fit": "2 cells of Fe₃Si(110) on 1 of Sb₂Se₃(100), with [1-10] along [010], in 46.4 Å² and 88 atoms; the film is strained by +3.7% and +0.7% in the plane and −2.4% along its normal", "values": {"electron_barrier_eV": 0.41, "hole_barrier_eV": 0.93, "work_of_separation_J_per_m2": 1.79, "shortest_distance_across_A": 2.35, "interface_dipole_eV": 0.27}, "standard_errors": {}, "definitions": {"electron_barrier_eV": "The substrate's conduction edge less the Fermi level.", "hole_barrier_eV": "The Fermi level less the substrate's valence edge.", "work_of_separation_J_per_m2": "The energy to part the interface into two relaxed slabs, with the film still strained.", "shortest_distance_across_A": "The shortest distance between an atom of the substrate and one of the film.", "interface_dipole_eV": "How far joining raises the film's levels against the substrate's, from where a common vacuum level puts them."}, "search": ["the learned potential PET-MAD, with D3's dispersion, relaxed 32 placings, and has a work of separation of 2.28 J/m² for this one", "Sb₂Se₃ ends, before relaxing and in one cell of its face, in Se, SbSe at 0.9 Å, SbSe at 2.0 Å, SbSe at 3.0 Å", "Fe₃Si ends, before relaxing and in one cell of its face, in Fe₃Si, Fe₃Si at 2.0 Å", "the potential has no spin, and was given Cr in place of Fe", "in the search, magnetic Fe₃Si kept its bulk's structure throughout"], "other_endings": [], "bonding": "shortest distance across 2.35 Å (Fe–Se, the film's atom first); contacts within 1.17 times their covalent radii and 0.7 Å of both atoms' shortest: Fe–Se 17.2 per nm² at 2.35–2.88 Å, Fe–Sb 4.3 per nm² at 2.60–2.62 Å, Si–Sb 2.2 per nm² at 2.62 Å", "magnetism": ["bulk Fe₃Si is ferromagnetic, with 2.1 to 2.6 µB on Fe and 6.5 µB for each formula unit, which came lowest from 10 collinear starts in VASP's r²SCAN before it was relaxed, by 89 meV for each magnetic atom; longer and non-collinear orders weren't tried, and the real crystal's may differ", "in our DFT code's spheres, which differ from VASP's, its magnetic atoms nearest the interface have 2.2 to 2.9 µB on Fe, against 2.8 µB on Fe at the bare face; inside the slab they have 2.3 to 2.7 µB on Fe", "with spins started as in the bulk, the joined cell has 85.1 µB, and its parts 87.5"], "moments_of_the_structures_atoms_bohr_magnetons": [0.0, 0.0, 0.0, 0.0, 0.0, 0.0, 0.0, 0.0, 0.0, 0.0, 0.0, 0.0, 0.0, 0.0, 0.0, 0.0, 0.0, 0.0, 0.0, 0.0, 0.0, 0.0, 0.0, 0.0, 0.0, 0.0, -0.0, -0.0, 0.0, -0.0, 0.01, 0.0, 0.0, -0.02, 0.0, -0.04, 0.01, 0.03, 0.01, 0.02, 2.87, 2.7, 2.7, -0.1, 2.66, 2.22, 2.21, -0.09, 2.67, 2.29, 2.29, -0.09, 2.67, 2.21, 2.19, -0.09, 2.71, 2.12, 2.21, -0.09, 2.94, 2.23, 2.27, -0.06, 2.88, 2.71, 2.71, -0.11, 2.66, 2.21, 2.22, -0.09, 2.67, 2.28, 2.28, -0.09, 2.67, 2.19, 2.18, -0.08, 2.64, 2.18, 2.18, -0.09, 2.91, 2.39, 2.41, -0.09], "structure": {"cell_A": [[3.991, 0.0, 0.0], [0.0, 11.636, 0.0], [0.0, 0.0, 50.4]], "symbols": "Se Sb Se Se Sb Sb Se Se Sb Se Se Sb Se Se Sb Sb Se Se Sb Se Se Sb Se Se Sb Sb Se Se Sb Se Se Sb Se Se Sb Sb Se Se Sb Se Fe Fe Fe Si Fe Fe Fe Si Fe Fe Fe Si Fe Fe Fe Si Fe Fe Fe Si Fe Fe Fe Si Fe Fe Fe Si Fe Fe Fe Si Fe Fe Fe Si Fe Fe Fe Si Fe Fe Fe Si Fe Fe Fe Si", "substrate_atoms": 40, "positions_from_the_learned_potential_A": [[0.99, 2.22, 7.68], [2.99, 0.53, 8.55], [2.99, 5.28, 8.49], [1.0, 10.08, 9.67], [0.99, 4.04, 9.74], [2.99, 7.88, 10.66], [2.99, 1.49, 10.93], [0.99, 6.42, 11.76], [0.99, 11.21, 12.0], [2.99, 9.39, 12.83], [1.0, 3.57, 13.78], [2.99, 5.38, 14.56], [2.99, 0.63, 14.77], [1.0, 7.3, 15.66], [1.0, 2.0, 15.94], [2.99, 9.64, 16.66], [2.99, 4.33, 16.94], [1.0, 11.0, 17.83], [1.0, 6.26, 18.04], [2.99, 8.07, 18.82], [1.0, 2.25, 19.78], [2.99, 0.44, 20.56], [2.99, 5.18, 20.77], [1.0, 10.15, 21.66], [1.0, 3.82, 21.94], [2.99, 7.81, 22.66], [2.99, 1.49, 22.94], [1.0, 6.45, 23.83], [1.0, 11.2, 24.04], [2.99, 9.39, 24.82], [1.17, 3.62, 25.79], [3.3, 5.62, 26.43], [3.12, 0.45, 27.04], [1.15, 7.33, 27.65], [1.13, 1.98, 27.85], [3.79, 10.92, 30.84], [3.17, 4.4, 28.81], [3.28, 2.25, 31.2], [1.15, 5.97, 29.86], [3.16, 7.95, 31.16], [3.49, 10.92, 42.72], [1.5, 9.46, 42.72], [1.5, 0.74, 42.72], [3.49, 2.19, 42.72], [1.5, 2.19, 40.79], [3.49, 0.74, 40.79], [3.49, 9.46, 40.79], [1.5, 10.92, 40.79], [3.49, 10.92, 38.85], [1.5, 9.46, 38.85], [1.5, 0.74, 38.85], [3.49, 8.01, 38.85], [1.5, 2.19, 36.92], [3.49, 0.74, 36.92], [3.49, 9.46, 36.92], [1.5, 10.92, 36.92], [3.49, 10.92, 34.98], [1.5, 9.46, 34.98], [1.5, 0.74, 34.98], [3.49, 2.19, 34.98], [1.5, 2.19, 33.05], [3.49, 0.74, 33.05], [3.49, 9.46, 33.05], [1.5, 10.92, 33.05], [3.49, 5.1, 42.72], [1.5, 3.64, 42.72], [1.5, 6.55, 42.72], [3.49, 8.01, 42.72], [1.5, 8.01, 40.79], [3.49, 6.55, 40.79], [3.49, 3.64, 40.79], [1.5, 5.1, 40.79], [3.49, 5.1, 38.85], [1.5, 3.64, 38.85], [1.5, 6.55, 38.85], [3.49, 2.19, 38.85], [1.5, 8.01, 36.92], [3.49, 6.55, 36.92], [3.49, 3.64, 36.92], [1.5, 5.1, 36.92], [3.49, 5.1, 34.98], [1.5, 3.64, 34.98], [1.5, 6.55, 34.98], [3.49, 8.01, 34.98], [1.5, 8.01, 33.05], [3.49, 6.55, 33.05], [3.49, 3.64, 33.05], [1.5, 5.1, 33.05]], "relaxed_positions_A": [[0.99, 2.22, 7.68], [2.99, 0.53, 8.55], [2.99, 5.28, 8.49], [1.0, 10.08, 9.67], [0.99, 4.04, 9.74], [2.99, 7.88, 10.66], [2.99, 1.49, 10.93], [0.99, 6.42, 11.76], [0.99, 11.21, 12.0], [2.99, 9.39, 12.83], [1.0, 3.57, 13.78], [2.99, 5.38, 14.56], [2.99, 0.63, 14.77], [1.0, 7.3, 15.66], [1.0, 2.0, 15.94], [2.99, 9.64, 16.66], [2.99, 4.33, 16.94], [1.0, 11.0, 17.83], [1.0, 6.26, 18.04], [2.99, 8.07, 18.82], [1.0, 2.25, 19.78], [2.99, 0.44, 20.56], [2.99, 5.18, 20.77], [1.0, 10.15, 21.66], [1.0, 3.82, 21.94], [2.99, 7.81, 22.66], [2.99, 1.49, 22.94], [1.0, 6.45, 23.83], [1.0, 11.2, 24.04], [2.99, 9.39, 24.82], [1.18, 3.6, 25.81], [3.28, 5.61, 26.47], [3.14, 0.41, 26.99], [1.17, 7.3, 27.65], [1.14, 1.95, 27.84], [4.19, 10.95, 30.91], [3.19, 4.37, 28.81], [3.36, 2.27, 31.24], [1.16, 5.98, 29.92], [3.22, 7.89, 31.14], [3.47, 10.92, 42.74], [1.48, 9.46, 42.74], [1.48, 0.74, 42.74], [3.47, 2.19, 42.74], [1.48, 2.19, 40.81], [3.47, 0.74, 40.81], [3.47, 9.46, 40.81], [1.48, 10.92, 40.81], [3.47, 10.92, 38.87], [1.48, 9.46, 38.87], [1.48, 0.74, 38.87], [3.47, 8.01, 38.87], [1.47, 2.18, 36.94], [3.47, 0.73, 36.91], [3.47, 9.46, 36.92], [1.48, 10.91, 36.9], [3.47, 10.9, 34.98], [1.46, 9.41, 34.96], [1.46, 0.78, 34.95], [3.45, 2.22, 34.97], [1.42, 2.28, 32.99], [3.45, 0.68, 32.99], [3.43, 9.5, 32.95], [1.5, 10.9, 33.19], [3.47, 5.1, 42.74], [1.48, 3.64, 42.74], [1.48, 6.55, 42.74], [3.47, 8.01, 42.74], [1.48, 8.01, 40.81], [3.47, 6.55, 40.81], [3.47, 3.64, 40.81], [1.48, 5.1, 40.81], [3.47, 5.1, 38.87], [1.48, 3.64, 38.87], [1.48, 6.55, 38.87], [3.47, 2.19, 38.87], [1.47, 8.02, 36.94], [3.46, 6.57, 36.94], [3.46, 3.63, 36.94], [1.47, 5.1, 36.92], [3.44, 5.1, 35.04], [1.45, 3.62, 35.0], [1.44, 6.58, 35.0], [3.44, 8.0, 34.97], [1.4, 7.94, 33.02], [3.41, 6.41, 33.0], [3.43, 3.82, 33.0], [1.43, 5.1, 33.16]], "largest_force_eV_per_A": 0.077}, "notes_on_the_results": {"warnings": ["The joined cell has rearranged, moving an atom of Se in Sb₂Se₃ by 3.6 Å, and another search could end elsewhere.", "The crystals have begun to react or mix, and the values include that. These atoms have lost at least half of their shortest bonds to their own crystal, and are bonded to the other: 1 Se of Sb₂Se₃ (from Sb to Fe)."]}, "run_times": ["structure search with the learned potential PET-MAD and D3 (88 atoms): 183 s on 16 vCPUs (AMD EPYC).", "r²SCAN+rVV10 potentials and edges of a bulk crystal in our DFT code (20 atoms): 27 s on 16 vCPUs (AMD EPYC).", "HSE06 band edges of a bulk crystal in our DFT code (20 atoms): 43 s on 16 vCPUs (AMD EPYC).", "r²SCAN+rVV10 relaxation of a slab in our DFT code, 3 runs (40 to 88 atoms): 69 to 1,934 s each on 16 vCPUs (Intel Xeon).", "r²SCAN+rVV10 single point of a slab in our DFT code (88 atoms): 432 s on 60 vCPUs (Intel Xeon).", "r²SCAN+rVV10 single point of a slab in our DFT code, 2 runs (40 to 48 atoms): 65 to 156 s each on 16 vCPUs (AMD EPYC, Intel Xeon)."]}